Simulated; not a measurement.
{"film": "amorphous In–Zn oxide (In:Zn = 1:1)", "defect": "a doubly ionised oxygen vacancy", "series": "Oxygen vacancies in whole cells of amorphous In–Ga–Zn oxides, from film to film", "method": "Plane-wave PAW DFT in our DFT code, at the one k-point (¼, ¼, ¼) and at the film's own fixed lattice. r²SCAN found the structures, with the middle of a smooth cutoff at 330 eV in the searches and then at 540 eV. HSE06, DD-PBE0 and HISS are single points at those structures, at 510 eV. DD-PBE0 has 1/ε∞ = 0.248 of exact exchange, by the film's calculated ε∞, and HISS is a double range-separated hybrid. An even number of electrons was relaxed without spin, and then tested for a lower magnetic state in r²SCAN, but not in the hybrids. \"HSE06, relaxed\" has each structure converged again in HSE06. The search alone was at the k-point (½, ½, ½). A site is named by the metals about its O in the perfect film. A vacancy's site is the O's place that is left over when all O are matched to those by the least movement. The vacancy was relaxed at every O, and again with each near O halfway into it. Further starts came from a learned potential, which relaxed nine hard shakes at every O, and annealed the 16 lowest sites for 16 ps at up to 900 K. The neutral vacancy was relaxed at every O and about the lowest ionised forms, with metals drawn together, but had no anneal of its own, which may raise the level. A neutral form counts only if it keeps its electrons, though one that gives them to the conduction band may lie lower. A minimum or a hop wasn't kept if its atoms that move over 0.5 Å (16 or more, for a neutral form) form a chain across the cell, and so join their own images. A glass can relax for good when it's disturbed. So at low or limiting minima the defect was undone and the film relaxed, and any gain of over 0.05 eV was added back there, and at each minimum that is nearer to that film than to the first. That test can miss a gain, so a low site may still owe some of its depth to one. It can also find a gain that a form hadn't taken, which puts that form too high. A vacancy's O was put back in its own place and in other holes, 24 of them for the lowest sites. Hops between those minima were then tried in rounds, the likeliest to carry the flow first, by nudged elastic bands, and each saddle was converged and relaxed down both sides. It gets the lesser of their gains, and lies no lower than either. A converged elastic band also joins its own ends, at its top, and a low one that failed to was run longer, with twice the images. A band can step over a narrow saddle or a gain, or pass through a minimum or a hop that spans the cell, and so may join its ends too low. A minimum's chain across the cell was counted from the first film. But once the search had ended, up to two refused minima of charge +2 were tested further, if they lay over 0.05 eV under the lowest and had no chain as counted from a film that had relaxed for good. Each was kept if it stayed that low after more tests for a gain, and also after allowing for its change against plain vacancies in a cell four times as large. A gain that those tests found was also added back at any kept minimum that is nearer to its film than to every earlier one. The long-range barrier is the top of the lowest way that was found from a site to its own periodic image, over the cell's lowest site, without the zero-point energy. The diffusivity D is that of one defect in equilibrium on the whole periodic network, as the mean of three axes. The search aims at the lowest way in any direction, so D is often that of one channel, which repeats from cell to cell. Rates are from harmonic transition-state theory with quantum modes and no thermal expansion, times Skodje and Truhlar's tunnelling factor for a parabolic barrier. A prefactor is one saddle's rate divided by exp(−barrier/kT), so it includes the zero-point energy, which the barrier leaves out. Every method's rate has r²SCAN's prefactor, in which any other mode within 15 cm⁻¹ of zero counts as 15. The modes are the whole cell's, at the search's settings. A site's share of the time includes its vibrations' free energy, and a rate from the lowest site counts only for that site's share. Only the sites and saddles that matter most were converged at 540 eV, and have their own hybrids and modes. The rest keep the search's energies, moved as those moved on average, though a hybrid can reorder them by a few tenths of an eV. A linear fit of ours, of the hybrids' energies to interatomic distances, then picked any further minima of charge +2 that a hybrid might put under the lowest, and up to three of those were converged too. One was passed over if it lay in another relaxed film, or if its own or a neighbour's undoing showed a gain in r²SCAN, or by that fit one of over half its depth in a hybrid. No value is the fit's. It also picked saddles to converge, where their assumed heights made a hybrid's way across seem too low or too high. A step's free energy is never taken as lower than that of either end. Where unconverged minima more than halved D in that way, the weightiest were converged too. A missed hop would make D too low, and a missed deeper site too high. A real film also has rarer and deeper sites than one cell, and other defects that trap, so fewer defects should move more slowly there. A formation energy has the Fermi level at the same method's conduction edge, with the atoms at rest, counts O from ½O₂ and H from ½H₂, and has Kumagai and Oba's correction for a charge's images, as the mean over the cell's converged structures at that charge. The level is the Fermi level at which the lowest forms that were found at the two charges tie, wherever they lie in the cell. It's counted from that edge, so one in the gap is negative. D is the vacancy's, as the net flow of O that it carries, and not a tracer's. D at the edge is for the Fermi level at the conduction edge, if the ionised vacancy freely becomes the cell's lowest neutral one, which is assumed not to move. That one's hops would raise it, and a lower neutral form would lower it. It leaves out the charge +1, and the change in vibrations between those two. In, Ga and Zn count as bonded to O within 2.65, 2.35 and 2.5 Å, and to H within 2.45, 2.2 and 2.25. A bond to O is broken or made if it passes that by 0.15 Å on both sides.", "film's_making": "The film is modelled by 7 cubic, periodic and stoichiometric cells of 162 atoms, with no surface and no hydrogen of their own. A learned potential cooled each from a melt, at 10 K/ps from 1,900 to 700 K, at no pressure. 5 more of this film's cells were dropped for beginning to crystallise. r²SCAN relaxed the cells to zero pressure, though a cube keeps a shear stress of about 1 GPa, and aged them: it put a vacancy (neutral, and +2) or a proton at each O, or a hydride beside each metal atom, relaxed, undid that and relaxed again, and kept any form that was over 0.04 eV lower with no O–O or metal–metal bond. A wider search can still find lower ones. A sputtered or ALD film isn't made so, and its structure may differ.", "known_errors": "An ionised vacancy's change fills much of so small a cell, so one cell's figures are rough. In six cells of different compositions, r²SCAN's search went on with more starts at every O, about 65% more hops and a longer anneal at 1,000 K. That found a lower way across in three, by 0.10 to 0.32 eV, and moved the barrier by 0.13 eV (root mean square; 9%) and D at 300 °C by 0.9 of a decade. In 12 cells the lowest site and the two weightiest saddles were converged again in a cell eight times as large, in r²SCAN at the lower cutoff and with no new search. The heights of 19 saddles moved by 0.27 eV (root mean square; 19% of the mean barrier), and by up to 0.8, while 5 didn't converge. None of those cells was of lowered density. A minimum that is nearer to several relaxed films than to the first takes the greatest of their gains, which may be too much. At the search's own sites every method takes r²SCAN's gain, which the lowest has in about a third of the cells. Some of a site's depth in a hybrid may be a gain of the film's that r²SCAN lacks. The remaining tests were of single hops in such films. At the full cutoff and with opposite finite differences, 12 hops' r²SCAN prefactors moved by 0.08 of a decade (root mean square; 20%), but the harmonic approximation itself wasn't tested. At the same structures, 31 r²SCAN barriers differed in VASP by 0.05 eV (root mean square; 6%). Against the RPA at the same structures, 36 barriers of defects with H were on average 12% lower in r²SCAN, and 7 to 8% in HSE06 and DD-PBE0, while HISS's scattered by 12%. For 24 of bare vacancies, the root mean square difference was 5% in HSE06 and DD-PBE0, 10% in r²SCAN and 14% in HISS.", "lab_check": "We found no measured barrier or rate that is known to be this defect's, so these values are unchecked. Models of films' anneals and transistors' drift that were built on like calculations have missed their tests against measurements.", "cell": {"name": "cell 2", "atoms": "In36 Zn36 O90", "side_Å": 12.77, "film's_density_g/cm³": 6.32, "defects_per_cm³": "5e+20"}, "search": "639 relaxations and 630 tried hops gave 449 minima and 284 saddles that were kept. Of those, 7 sites and 12 tops were converged at 540 eV and kept, which in r²SCAN at 300 °C have 95% of the defect's time and 83% of the resistance. The main ones are given.", "lowest_sites": [{"site": "O 134 (InZn3)", "film's_change": {"furthest_move": "O by 1.31 Å", "move_over_0.5_Å": "5 O and 3 Zn", "bonds_broken": "2 In–O and 4 Zn–O", "bonds_made": "3 Zn–O"}, "over_the_lowest_eV": {"r²SCAN": 0.0, "HSE06": 0.0, "DD-PBE0": 0.0, "HISS": 0.0, "HSE06, relaxed": 0.0}, "share_of_the_defect's_time_in_r²SCAN": {"100 °C": "22%", "400 °C": "20%"}}, {"site": "O 134 (InZn3)", "film's_change": {"furthest_move": "O by 1.31 Å", "move_over_0.5_Å": "5 O and 3 Zn", "bonds_broken": "2 In–O and 3 Zn–O", "bonds_made": "3 Zn–O"}, "over_the_lowest_eV": {"r²SCAN": 0.0, "HSE06": 0.02, "DD-PBE0": 0.02, "HISS": 0.07, "HSE06, relaxed": 0.0}, "share_of_the_defect's_time_in_r²SCAN": {"100 °C": "42%", "400 °C": "35%"}, "notes": ["Converging it again in HSE06 moved an atom by 0.4 Å, to the same structure as another site, so the two count once in relaxed HSE06."]}, {"site": "O 134 (InZn3)", "film's_change": {"furthest_move": "O by 1.30 Å", "move_over_0.5_Å": "5 O, 4 Zn and 1 In", "bonds_broken": "3 In–O and 4 Zn–O", "bonds_made": "1 In–O and 4 Zn–O"}, "over_the_lowest_eV": {"r²SCAN": 0.01, "HSE06": 0.06, "DD-PBE0": 0.06, "HISS": 0.17, "HSE06, relaxed": 0.07}, "share_of_the_defect's_time_in_r²SCAN": {"100 °C": "27%", "400 °C": "22%"}}], "lowest_way_across_in_r²SCAN": {"steps": 9, "sites": "O 75 (In3Zn), O 105 (In2Zn2), O 85 (InZn3), O 144 (In3Zn), O 92 (InZn3), O 113 (In3Zn), O 75 (In3Zn)"}, "limiting_steps": [{"step": "O moves into the vacancy", "top": "a saddle", "sites": ["In3Zn", "In3Zn"], "O_moves_Å": 1.94, "film's_change": {"furthest_move": "O by 1.94 Å", "move_over_0.5_Å": "1 O", "bonds_broken": "1 In–O", "bonds_made": "1 In–O"}, "moving_O's_metals": "Zn at 1.89 Å (4 O), In at 2.05 Å (5 O)", "atoms_within_3.5_Å_of_the_moving_O_xyz": "O 0.00 0.00 0.00; Zn 0.82 1.45 -0.91; In -0.74 0.17 1.91; O 0.15 -2.55 -0.86; In 2.10 -1.85 0.10; In -1.68 -1.35 -1.81; O -1.77 -1.76 1.96; O -0.08 3.13 -0.55; Zn 1.25 -1.26 -2.74; O 2.76 -0.92 -1.69; O 1.16 1.43 -2.82; O 1.41 -2.35 2.01; O 0.17 2.10 2.67; O -0.48 -0.71 -3.32; O 2.78 1.94 -0.70", "imaginary_wavenumber_cm⁻¹": 126, "over_the_lowest_site_eV": {"r²SCAN": 1.29, "HSE06": 1.33, "DD-PBE0": 1.34, "HISS": 1.48, "HSE06, relaxed": 1.27}, "prefactor_from_r²SCAN's_lowest_site_THz": {"100 °C": 1.9, "200 °C": 1.8, "300 °C": 1.8, "400 °C": 1.8}, "share_of_the_network's_resistance_in_r²SCAN": {"100 °C": "52%", "400 °C": "22%"}, "sets_the_barrier_in": ["r²SCAN", "HSE06", "DD-PBE0", "HISS", "HSE06, relaxed"]}, {"step": "O moves into the vacancy", "top": "a saddle", "sites": ["Zn4", "In4"], "O_moves_Å": 1.94, "film's_change": {"furthest_move": "O by 1.94 Å", "move_over_0.5_Å": "4 O and 2 Zn", "bonds_broken": "3 In–O and 2 Zn–O", "bonds_made": "6 Zn–O"}, "moving_O's_metals": "In at 2.01 Å (4 O), In at 2.07 Å (5 O), Zn at 2.35 Å (5 O), Zn at 2.49 Å (4 O)", "atoms_within_3.5_Å_of_the_moving_O_xyz": "O 0.00 0.00 0.00; In -0.76 0.72 1.72; In 0.70 -1.03 -1.65; Zn 2.20 -0.01 0.83; Zn 0.57 2.41 -0.28; O 1.89 1.87 0.87; O 2.29 -1.59 -0.31; O -1.35 0.31 -2.48; O -2.65 1.00 0.68; In -2.84 -0.40 -1.11; O 1.64 -1.11 2.51; O -1.80 -1.00 2.56; O 0.41 2.70 -2.08; O 1.99 -0.03 -2.87", "imaginary_wavenumber_cm⁻¹": 129, "over_the_lowest_site_eV": {"r²SCAN": 1.51, "HSE06": 1.6, "DD-PBE0": 1.61, "HISS": 1.77, "HSE06, relaxed": 1.6}, "prefactor_from_r²SCAN's_lowest_site_THz": {"100 °C": 48.0, "200 °C": 46.0, "300 °C": 45.0, "400 °C": 44.0}, "share_of_the_network's_resistance_in_r²SCAN": {"100 °C": "4%", "400 °C": "25%"}}, {"step": "one O shifts, by under 1.5 Å", "top": "a saddle", "sites": ["In3Zn"], "O_moves_Å": 1.17, "film's_change": {"furthest_move": "O by 1.17 Å", "move_over_0.5_Å": "1 O", "bonds_broken": "1 In–O", "bonds_made": "1 Zn–O"}, "moving_O's_metals": "Zn at 1.94 Å (5 O), In at 2.05 Å (5 O), In at 2.20 Å (6 O)", "atoms_within_3.5_Å_of_the_moving_O_xyz": "O 0.00 0.00 0.00; Zn 1.04 1.08 1.24; In 1.19 -0.12 -1.66; In -1.44 -0.73 1.50; O -0.95 1.31 1.95; In -1.87 1.94 0.00; Zn 1.39 -2.14 0.92; O 2.60 1.06 -0.53; O -0.78 -0.68 -2.67; O -2.95 0.07 0.10; O 0.18 -1.70 2.52; O 2.24 -1.84 -0.98; O -1.84 -2.51 0.26; In -2.45 -1.45 -1.38; O -1.85 2.06 -2.12", "imaginary_wavenumber_cm⁻¹": 136, "over_the_lowest_site_eV": {"r²SCAN": 1.28, "HSE06": 1.29, "DD-PBE0": 1.29, "HISS": 1.42, "HSE06, relaxed": 1.26}, "prefactor_from_r²SCAN's_lowest_site_THz": {"100 °C": 1.8, "200 °C": 1.7, "300 °C": 1.6, "400 °C": 1.6}, "share_of_the_network's_resistance_in_r²SCAN": {"100 °C": "21%", "400 °C": "11%"}}], "long-range_barrier_eV": {"r²SCAN": 1.29, "HSE06": 1.33, "DD-PBE0": 1.34, "HISS": 1.49, "HSE06, relaxed": 1.27}, "its_range_across_methods": {"eV": 0.22, "percent_of_their_mean": 16}, "that_barrier_plus_the_lowest_site's_formation_energy_eV": {"r²SCAN": 2.74, "HSE06": 2.85, "DD-PBE0": 3.46, "HISS": 3.87, "HSE06, relaxed": 2.87}, "plainly_relaxed_vacancies_over_the_lowest_site_in_r²SCAN_eV": {"least": 0.0, "median": 1.3}, "level_(+2/0)_between_the_lowest_forms,_from_the_conduction_edge_eV": {"r²SCAN": 0.43, "HSE06": 0.24, "DD-PBE0": -0.06, "HISS": -0.07, "HSE06, relaxed": 0.2}, "diffusivity": {"100 °C": {"log10_of_D_in_cm²/s": {"r²SCAN": -20.2, "HSE06": -20.3, "DD-PBE0": -20.4, "HISS": -22.2, "HSE06, relaxed": -19.6}, "range_in_decades": 2.5, "log10_of_D_at_the_edge": {"r²SCAN": -20.2, "HSE06": -20.3, "DD-PBE0": -21.6, "HISS": -23.9, "HSE06, relaxed": -19.6}}, "200 °C": {"log10_of_D_in_cm²/s": {"r²SCAN": -16.5, "HSE06": -16.6, "DD-PBE0": -16.6, "HISS": -18.0, "HSE06, relaxed": -16.0}, "range_in_decades": 1.9, "log10_of_D_at_the_edge": {"r²SCAN": -16.5, "HSE06": -16.6, "DD-PBE0": -17.5, "HISS": -19.3, "HSE06, relaxed": -16.0}}, "300 °C": {"log10_of_D_in_cm²/s": {"r²SCAN": -14.1, "HSE06": -14.1, "DD-PBE0": -14.2, "HISS": -15.2, "HSE06, relaxed": -13.7}, "range_in_decades": 1.5, "log10_of_D_at_the_edge": {"r²SCAN": -14.1, "HSE06": -14.1, "HSE06, relaxed": -13.7}}, "400 °C": {"log10_of_D_in_cm²/s": {"r²SCAN": -12.3, "HSE06": -12.4, "DD-PBE0": -12.4, "HISS": -13.3, "HSE06, relaxed": -12.0}, "range_in_decades": 1.3, "log10_of_D_at_the_edge": {"r²SCAN": -12.3, "HSE06": -12.4, "DD-PBE0": -13.0, "HISS": -14.1, "HSE06, relaxed": -12.0}}}, "Arrhenius_fit_of_D": {"activation_energy_eV": {"r²SCAN": 1.32, "HSE06": 1.31, "DD-PBE0": 1.32, "HISS": 1.48, "HSE06, relaxed": 1.27}, "log10_of_D0_in_cm²/s": {"r²SCAN": -2.5, "HSE06": -2.6, "DD-PBE0": -2.5, "HISS": -2.2, "HSE06, relaxed": -2.5}}, "notes": ["The defect was undone at 48 minima of charge +2, and gains of up to 0.12 eV were added back at 1 of all 449.", "At 1 of the converged sites and tops the run in relaxed HSE06 failed or moved away, so the HSE06 single point stands in, plus the others' mean change on relaxing.", "At 1 of the sites and tops that matter the run at the full cutoff failed or moved away, so the search's energy stands in."], "run_times": ["rough r²SCAN relaxations of a search, in our DFT code, 146 runs (162 atoms): 52 to 659 s each on 4 vCPUs (AMD EPYC, Intel Xeon).", "rough r²SCAN searches for saddles, from guesses or nudged elastic bands, with their descents, in our DFT code, 270 runs (161 atoms): 99 to 4,846 s each on 4 vCPUs (AMD EPYC, Intel Xeon).", "r²SCAN relaxation and single point, in our DFT code, 8 runs (161 atoms): 144 to 456 s each on 8 vCPUs (AMD EPYC, Intel Xeon).", "single points in HSE06, DD-PBE0, HISS, with the search for lower states, in our DFT code, 19 runs (161 atoms): 39 to 70 s each on one H100.", "HSE06 relaxation and single point, in our DFT code, 8 runs (161 atoms): 20 to 28 s each on one H100.", "the whole cell's rough r²SCAN force constants, by finite differences, in our DFT code, 19 runs (161 atoms): 118 to 187 s each on one H100.", "r²SCAN saddle search and single point, in our DFT code, 11 runs (161 atoms): 201 to 1,100 s each on 8 vCPUs (AMD EPYC, Intel Xeon).", "HSE06 saddle search and single point, in our DFT code, 10 runs (161 atoms): 26 to 61 s each on one H100.", "the molecule O₂ in each method, in our DFT code (2 atoms): 44 s on one H200."]}